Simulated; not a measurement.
{"property": "local vibrational modes of a defect", "host": "wurtzite AlN", "formula": "AlN", "defect": "Ga on a site of Al paired with O on a site of N", "symbol": "Ga_Al–O_N", "charge": "-1", "space_group_of_the_host": "P6_3mc", "series": ["Local modes of O on a site of N paired with another defect, in wurtzite AlN", "Local modes of Ga_Al–O_N in wurtzite AlN, by charge", "Local modes of Ga_Al–O_N(-1) across hosts"], "method": "Every value is calculated by DFT, and not measured, in the plane-wave PAW program VASP 6.6.1, and is in the meta-GGA r²SCAN unless it's under another method's name. The cell has 72 sites, on the lattice of r²SCAN in our DFT code, with one mean-value k-point, a cutoff of 500 eV and the PAW files Al, Ga_d_GW, N_GW_new and O_GW_new. Its charge has a uniform background, and its forces no correction for that. Each run began with a rough one in PBEsol, from neutral atoms, whose mismatch in charge can set off a BRMIX warning there. The form and spin that it starts from were the lowest at this charge in HSE06, in a search of many sites, shapes and spins in our DFT code, on an earlier build, in which this charge is stable for some Fermi levels. That leaves out states whose carrier spreads into the host's bands. Such a search misses a lower form in about 4% of cases. r²SCAN relaxed that start, and moved the light atom (O#1) by ±0.02 Å along three axes. The other force constants began as the perfect supercell's in r²SCAN, with guessed springs for new bonds. Those that a local mode needs were then calculated, by further moves along it, until at least 95% of it lay along calculated moves. That analysis is by our own code. To compare methods, the screened hybrid HSE06 and the GGAs PBEsol and RPBE were each set to relax the defect in that cell, and to move one light atom there along its stiffest axis. All keep that one lattice. Each method's own would change its values. There is no dispersion term, spin–orbit coupling, temperature or zero-point expansion of the lattice.", "lab_check": "For modes of heavier atoms, r²SCAN passed a check against 45 measured lines in semiconductors, with none in an oxide. It found no mode for one. Its harmonic values of the rest were 2.0% off on average and 9% at worst, and its changes between defects in one host were 8% off, with the right sign in 269 of the 270 that were over 3%. HSE06 was about 2% off, and PBEsol and RPBE 3 to 4% too low. Over both H and heavier atoms, 45 isotope shifts were 4.6% off. Most of the measured lines were read in abstracts, reviews and tables, and no mode in a gap of the host's bands was among them.", "known_error": "In 95 defects in oxides, nitrides and other crystals with wide gaps, a cell of about twice this size changed local modes by 0.5% on average and 2.6% at most, but for one that relaxed otherwise. A 2×2×2 k-mesh changed those of about 120 defects by 0.2% on average and 3% at most. Harder PAW files at 950 eV changed 115 defects' modes by 0.5% on average and 7% at most. Moving every atom changed three defects' by at most 0.2%. A mode near a band's edge can count as local in one cell and not in another, and one can be missed if it's weakly localised, above all in a gap, or if it lies mostly on a displaced neighbour. Under 1,000 cm⁻¹ HSE06's values, which come from its forces, are now and then rough. ", "definitions": "A local mode here lies outside the perfect crystal's phonon bands (over 1% above their top, or in a gap and 2.5% clear of them), and has at least 30% of its kinetic energy on the light atoms and their neighbours. The defect's other atoms may have modes of their own, which are given apart, and only where they were calculated and lie over 2% above the bands. The point group is that of the atoms within about 3 Å of the defect, to 0.05 Å. Modes that it makes degenerate are given as one, at their mean, since the cell's shape and its k-points can split them, and can lower the point group too. Wavenumbers are harmonic unless they're called anharmonic, and are for each element's commonest isotope. Whether a mode shows in infrared absorption or Raman scattering isn't calculated. A light atom's force constants and own wavenumbers are with every other atom held, along its three principal axes, and aren't lines of a spectrum. Its quartiles are those of the wavenumbers among which its kinetic energy along that axis is shared once all atoms move. Inside the host's bands these are rough, since they rest mostly on the perfect crystal's force constants, and are no sharp lines. A small v is a vacancy.", "structure_in_r²SCAN": {"shape": "One O lies 0.90 Å from a 4-fold site of N, with 3 Al at 1.77 to 1.83 Å. One Ga lies on a 4-fold site of Al, with 3 N at 2.04 to 2.07 Å. Those two atoms are 2.70 Å apart.", "point_group": "C1, but within 0.15 Å of Cs", "atoms_Å": {"O#1": "0.000 0.000 0.000", "Al#2": "-0.602 0.329 -1.629", "Al#3": "0.875 1.227 1.014", "Al#4": "-0.672 -1.358 1.022", "Ga#5": "-2.133 1.165 1.174"}, "largest_force_left_eV/Å": 0.008}, "electrons_in_r²SCAN": {"net_spin_μB": 0, "least_gap_within_one_spin_at_the_k_point_eV": 2.76, "energies_of_other_net_spins_above_it_unrelaxed_eV": {"2 μB": 2.1}}, "top_of_the_host's_phonon_bands_in_r²SCAN": "898 cm⁻¹, from the force constants of a perfect cell of 160 sites. Those lack the long-range field of the longest longitudinal optical waves, which may lie higher, or in a gap. Without that field a gap among the optical bands can also close, and a mode in it then isn't listed.", "local_modes": "In r²SCAN none was found about O#1, whose motion is shared among the host's own modes, or only weakly localised.", "light_atoms_in_r²SCAN": [{"atom": "O#1", "neighbours_Å": {"Al#2": 1.767, "Al#3": 1.816, "Al#4": 1.827}, "principal_axes": [{"axis": "0.28 -0.10 0.95", "force_constant_eV/Å²": 26.1, "own_wavenumber_cm⁻¹": 666, "quartiles_cm⁻¹": [450, 730, 780]}, {"axis": "0.52 0.85 -0.06", "force_constant_eV/Å²": 20.2, "own_wavenumber_cm⁻¹": 585, "quartiles_cm⁻¹": [400, 620, 680]}, {"axis": "0.81 -0.51 -0.29", "force_constant_eV/Å²": 8.3, "own_wavenumber_cm⁻¹": 376, "quartiles_cm⁻¹": [270, 320, 390]}]}], "own_wavenumber_of_O#1_along_its_stiffest_axis": {"by_method_cm⁻¹": {"r²SCAN": 666, "HSE06": 660, "PBEsol": 649, "RPBE": 652}, "methods'_range_as_%_of_their_mean": 2.6}, "bonds_by_method_Å": {"mean from O#1 to Al#2, Al#3 and Al#4": {"r²SCAN": 1.804, "HSE06": 1.804, "PBEsol": 1.81, "RPBE": 1.814}}, "host_crystal": {"primitive_cell_Å": ["3.1071 0.0000 0.0000", "-1.5536 2.6908 0.0000", "0.0000 0.0000 4.9789"], "supercell_matrices": {"72 sites": [[-3, -1, -1], [3, 1, -1], [0, -3, 1]]}}, "run_times": ["r²SCAN relaxation, force constants and local modes, in VASP, in the small cell (72 atoms): 1,154 s on 16 vCPUs (AMD EPYC).", "HSE06 relaxation and displacements, in VASP, in the small cell (72 atoms): 783 s on 16 vCPUs (AMD EPYC).", "PBEsol relaxation and displacements, in VASP, in the small cell (72 atoms): 152 s on 16 vCPUs (AMD EPYC).", "RPBE relaxation and displacements, in VASP, in the small cell (72 atoms): 121 s on 16 vCPUs (Intel Xeon).", "r²SCAN single point at another spin, in VASP, in the small cell (72 atoms): 77 s on 16 vCPUs (AMD EPYC)."]}